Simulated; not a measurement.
{"film": "amorphous In–Ga oxide (In:Ga = 2:1)", "defect": "one added O", "series": "Added O atoms in amorphous In–Ga oxide (In:Ga = 2:1), from site to site", "method": "Plane-wave PAW DFT in our DFT code, at the one k-point (¼, ¼, ¼) and at the film's own fixed lattice. r²SCAN found the structures, with the middle of a smooth cutoff at 330 eV in the searches and then at 540 eV. HSE06, DD-PBE0 and HISS are single points at those structures, at 510 eV. DD-PBE0 has 1/ε∞ = 0.259 of exact exchange, by the film's calculated ε∞, and HISS is a double range-separated hybrid. An even number of electrons was relaxed without spin, and then tested for a lower magnetic state in r²SCAN, but in the hybrids only at a peroxide's saddles with a narrow gap. \"HSE06, relaxed\" is no single point, but has each structure converged again in HSE06. At each charge DFT relaxed starting structures about the site. Where a first round of those gave a form of the wanted sort, with an even number of electrons, a learned potential proposed more. The lowest form of that sort was taken, which needn't be the lowest in the cell. Where hops were searched, it then settled, step by step, into any lower minimum that it reaches with its charge kept, either over less than 0.2 eV or, if that minimum is no hop away, by a way no higher than its lowest hop. The film wasn't annealed about it. At −2 the added O is an oxide ion like the rest, and is taken to be the one that is left over when all O are matched to the perfect film's sites by the least movement. At 0 two O are bonded, as a peroxide. The first starts lay within about 3.5 Å of the chosen O, and were followed wherever they relaxed to. The charge −1, which has one hole within 4.2 Å of the added O, was searched from their forms. A single hole counts as trapped if two atoms have at least 0.45 of its spin in r²SCAN, by Hirshfeld's moments. r²SCAN tends to spread a hole, and to distort the film too little about it. It may find none where a hybrid would, and the hybrids' single points may bind one too weakly. That, or a missed form, would make the correlation energy U too low. So a hole was also relaxed in HSE06 directly, with the metals pushed back from one O near the defect, and the spin set there. It began from r²SCAN's lowest minimum, or from the form with no hole, and r²SCAN's starts may include its result. In \"HSE06, relaxed\", levels and comparisons between sites take the lower of the two forms, unless that hole went over 4.2 Å away. Where it's over 0.1 eV the lower, those comparisons leave out the other methods' values that involve this charge, as a film's means always do. They leave out those values in every method where HSE06's hole didn't stay at the defect, and r²SCAN's lies over 0.2 eV above one that spread or went elsewhere. A hop moves the defect by over 1.5 Å, or changes which anions are bonded to each other. It keeps its charge all the way, and in r²SCAN has a barrier back of at least 0.15 eV. Ways on which the charge leaves for a band weren't aimed at, and don't count. An oxide ion often moves by pushing on the next, so any O within 3 Å of it may make that move. But where the spare's own place moves no more than 1.5 Å, it's called a rearrangement, and isn't ranked among the ion's hops. A peroxide's paths were searched without spin, so a lower one on which its two holes part would be missed. A hop's barrier is r²SCAN's highest saddle over the start, with no zero-point energy or correction for images. Where it has several, those within 0.1 eV of that one were tested too, and some lower ones, as where its prefactor is large. So was every saddle at which a peroxide's bond is over 1.6 Å long, or shared with a third O, as the hybrids raise those. Its rate adds the waiting time over any of them that lengthens the wait by a quarter or more in some method. An untested one may still be the slowest. A rate is along that one way, and counts no time in any minimum but the start. A hop's end may fall further. A single hop may be undone, so these aren't the activation energies of diffusion. Climbing-image nudged elastic bands (NEBs) ran towards the likeliest neighbouring minima. A saddle was sought at each hump, and any that converged was relaxed down both sides, until saddles, or NEBs with no hump, joined the two ends, or a few rounds had run. The lowest hops found are given, with each sort of end in turn. Rates are from harmonic transition-state theory with quantum modes and no thermal expansion, times Skodje and Truhlar's tunnelling factor for a parabolic barrier. A prefactor is one saddle's rate divided by exp(−barrier/kT), so it includes the zero-point energy, which the barrier leaves out. Every method's rate has r²SCAN's prefactor, in which any other mode within 15 cm⁻¹ of zero counts as 15. The modes are the whole cell's, at the lower cutoff. Structures and charges are r²SCAN's. A way that was still unjoined after a few rounds of NEBs was dropped, unless those put it under every joined hop, in which case more were run. In, Ga and Zn count as bonded to O, F or N within 2.65, 2.35 and 2.5 Å, and to Cl within 0.35 more. Two anions are bonded within 2.1 Å, or 2.3 with Cl. A metal's count of O leaves out an added O₂. Its bond to O is broken or made if it passes that length by 0.15 Å on both sides.", "film's_making": "The film is modelled by 8 cubic, periodic and stoichiometric cells of 180 atoms, with no surface and no hydrogen of their own. A learned potential cooled each from a melt, at 10 K/ps from 1,900 to 700 K, at no pressure. r²SCAN relaxed the cells to zero pressure, though a cube keeps a shear stress of about 1 GPa, and aged them: it put a vacancy (neutral, and +2) or a proton at each O, or a hydride beside each metal atom, relaxed, undid that and relaxed again, and kept any form that was over 0.04 eV lower with no O–O or metal–metal bond. A wider search can still find lower ones. A sputtered or ALD film isn't made so, and its structure may differ.", "known_errors": "At 14 sites of seven such defects in two compositions, r²SCAN's search was repeated with about twice the starts and paths. Two, of F and Cl in an O's place, found lower starts and hadn't ended. Of the others' 14 lowest barriers, eight stayed within 0.05 eV, and six fell, by 3 to 23%, so a lower hop is often missed. Converged again in cells four times as large, in r²SCAN at the lower cutoff, 13 barriers moved by 0.06 eV (root mean square; 4% of their mean), and one of them by about 20%. Another, which moves 26 atoms, didn't converge there. At the same structures, 94 r²SCAN barriers, none of them O₂'s, differed in VASP by 0.05 eV (root mean square; 4% of their mean), and the oxide ion's by 9%. Against the RPA at the same structures, 131 barriers of F, Cl, N₂ and the oxide ion differed by 8% in r²SCAN, 4% in HSE06, 5% in DD-PBE0 and 14% in HISS (root mean squares, over their mean of 1.3 eV). But 31 of a peroxide were on average 5% under the RPA's in r²SCAN, and 28% over it in HSE06, 33% in DD-PBE0 and 55% in HISS. These defects' prefactors weren't tested, and nor was the harmonic approximation.", "lab_check": "We know of no measured barrier or rate that is surely this defect's, so these values are unchecked.", "cell": {"atoms": "In48 Ga24 O108", "side_Å": 13.11, "film's_density_g/cm³": 6.44}, "site": "cell 8, site 99, an O that was chosen at random, apart from its cell's others, though its defect then led to a lower form of the cell", "charges": [{"charge": "−2", "start": {"it_is": "an oxide ion", "its_anions": [{"atom": "O", "its_metals_(and_how_many_O_each_has)": "Ga at 2.00 Å (6 O), In at 2.17 Å (6 O), In at 2.19 Å (6 O), In at 2.45 Å (7 O)", "Bader_charge_e": -1.35}]}, "other_charges'_lowest_forms,_with_electrons_at_the_conduction_edge": {"0": {"away_Å": 1.1, "over_this_start,_with_that_move_but_no_barrier_eV": {"r²SCAN": 0.85, "HSE06": 1.02, "DD-PBE0": 1.69, "HISS": 1.76, "HSE06, relaxed": 1.09}}, "−1": {"away_Å": 1.3, "over_this_start,_with_that_move_but_no_barrier_eV": {"r²SCAN": 0.89, "HSE06": 1.25, "DD-PBE0": 1.6, "HISS": 1.8, "HSE06, relaxed": 1.28}}}, "search": "22 relaxations at neighbouring places, 18 NEBs and 18 saddles, some of which may be the same", "hops": [{"hop": "the spare oxide ion moves on", "the_spare's_place_moves,_whichever_O_takes_it,_by_Å": 5.45, "saddles_on_the_way": 3, "film's_change": {"furthest_move": "O by 2.30 Å", "move_over_0.5_Å": "6 O and 1 In", "bonds_broken": "5 In–O and 3 Ga–O", "bonds_made": "5 In–O and 2 Ga–O"}, "saddle": {"its_unstable_mode_moves_most": "O", "moving_O's_metals": "Ga at 1.86 Å (5 O), In at 2.21 Å (6 O), Ga at 2.35 Å (5 O), In at 2.48 Å (6 O)", "atoms_within_3.5_Å_of_the_moving_O_xyz": "O 0.00 0.00 0.00; Ga -0.69 -1.69 -0.34; In -1.02 1.96 -0.08; Ga 0.98 -0.78 1.98; In 0.80 0.28 -2.33; O -1.03 -0.95 -2.19; O 0.91 2.20 -1.05; O 0.76 -2.37 0.88; O 2.39 0.23 1.26; O -2.20 -1.73 0.75; O -0.10 0.42 2.91; In 2.02 2.35 0.91; O -2.72 1.54 -1.19; O 0.08 2.91 1.67; O -2.53 1.79 1.47", "imaginary_wavenumber_cm⁻¹": 108}, "end": {"it_is": "an oxide ion", "its_anions": [{"atom": "O", "its_metals_(and_how_many_O_each_has)": "Ga at 1.99 Å (5 O), Ga at 2.03 Å (5 O), Ga at 2.06 Å (5 O), In at 2.24 Å (7 O)", "Bader_charge_e": -1.33}]}, "end_over_the_start_eV": {"r²SCAN": 0.22, "HSE06": 0.24, "DD-PBE0": 0.24, "HISS": 0.26, "HSE06, relaxed": 0.23}, "barrier_eV": {"r²SCAN": 0.74, "HSE06": 0.84, "DD-PBE0": 0.85, "HISS": 0.96, "HSE06, relaxed": 0.83}, "barrier's_range_across_methods": {"eV": 0.22, "percent_of_their_mean": 26}, "zero-point_change_eV": -0.02, "rates": {"100 °C": {"prefactor_THz": 7.4, "log10_of_the_rate_per_second": {"r²SCAN": 2.9, "HSE06": 1.5, "DD-PBE0": 1.4, "HISS": -0.1, "HSE06, relaxed": 1.7}, "range_in_decades": 3.0}, "250 °C": {"prefactor_THz": 7.0, "log10_of_the_rate_per_second": {"r²SCAN": 5.7, "HSE06": 4.7, "DD-PBE0": 4.7, "HISS": 3.6, "HSE06, relaxed": 4.9}, "range_in_decades": 2.1}, "400 °C": {"prefactor_THz": 6.9, "log10_of_the_rate_per_second": {"r²SCAN": 7.3, "HSE06": 6.5, "DD-PBE0": 6.5, "HISS": 5.6, "HSE06, relaxed": 6.6}, "range_in_decades": 1.7}}}, {"hop": "the spare oxide ion moves on", "the_spare's_place_moves,_whichever_O_takes_it,_by_Å": 4.52, "saddles_on_the_way": 3, "film's_change": {"furthest_move": "O by 3.20 Å", "move_over_0.5_Å": "8 O and 1 Ga", "bonds_broken": "4 In–O and 5 Ga–O", "bonds_made": "3 In–O and 3 Ga–O"}, "saddle": {"its_unstable_mode_moves_most": "O", "moving_O's_metals": "In at 1.96 Å (6 O), In at 1.98 Å (5 O), In at 2.14 Å (6 O)", "atoms_within_3.5_Å_of_the_moving_O_xyz": "O 0.00 0.00 0.00; In -0.35 1.92 0.16; In 1.25 -1.31 -0.79; In -1.04 -0.90 1.63; O 0.08 -2.44 0.72; O -1.65 1.28 1.79; O 1.24 -0.05 -2.63; O -1.83 1.71 -1.59; Ga -0.34 1.09 -2.81; O 2.37 0.63 2.07; O 0.20 2.69 -1.96; O -3.00 -1.18 0.87; O -1.62 -2.42 -1.75", "imaginary_wavenumber_cm⁻¹": 81}, "end": {"it_is": "an oxide ion", "its_anions": [{"atom": "O", "its_metals_(and_how_many_O_each_has)": "Ga at 1.79 Å (4 O), Ga at 1.91 Å (6 O), Ga at 2.23 Å (6 O), In at 2.30 Å (6 O)", "Bader_charge_e": -1.34}]}, "end_over_the_start_eV": {"r²SCAN": 1.27, "HSE06": 1.15, "DD-PBE0": 1.14, "HISS": 1.03, "HSE06, relaxed": 1.12}, "barrier_eV": {"r²SCAN": 1.42, "HSE06": 1.29, "DD-PBE0": 1.28, "HISS": 1.11, "HSE06, relaxed": 1.28}, "barrier's_range_across_methods": {"eV": 0.31, "percent_of_their_mean": 24}, "zero-point_change_eV": 0.05, "rates": {"100 °C": {"prefactor_THz": 1.8, "log10_of_the_rate_per_second": {"r²SCAN": -6.9, "HSE06": -5.2, "DD-PBE0": -5.0, "HISS": -2.8, "HSE06, relaxed": -5.1}, "range_in_decades": 4.1}, "250 °C": {"prefactor_THz": 2.6, "log10_of_the_rate_per_second": {"r²SCAN": -1.2, "HSE06": 0.0, "DD-PBE0": 0.1, "HISS": 1.7, "HSE06, relaxed": 0.0}, "range_in_decades": 2.9}, "400 °C": {"prefactor_THz": 3.1, "log10_of_the_rate_per_second": {"r²SCAN": 1.9, "HSE06": 2.8, "DD-PBE0": 2.9, "HISS": 4.2, "HSE06, relaxed": 2.9}, "range_in_decades": 2.3}}}], "barriers_of_the_other_hops_that_were_found,_in_r²SCAN_at_the_lower_cutoff_eV": [1.78]}, {"charge": "0", "start": {"it_is": "a peroxide ion", "bonds": ["O–O at 1.470 Å"], "its_anions": [{"atom": "O", "its_metals_(and_how_many_O_each_has)": "In at 2.14 Å (6 O), In at 2.15 Å (6 O)", "Bader_charge_e": -0.73}, {"atom": "O", "its_metals_(and_how_many_O_each_has)": "In at 2.27 Å (6 O), In at 2.28 Å (6 O), In at 2.63 Å (6 O)", "Bader_charge_e": -0.72}]}, "other_charges'_lowest_forms,_with_electrons_at_the_conduction_edge": {"−1": {"away_Å": 0.9, "over_this_start,_with_that_move_but_no_barrier_eV": {"r²SCAN": 0.04, "HSE06": 0.23, "DD-PBE0": -0.09, "HISS": 0.03, "HSE06, relaxed": 0.19}}, "−2": {"away_Å": 1.1, "over_this_start,_with_that_move_but_no_barrier_eV": {"r²SCAN": -0.85, "HSE06": -1.02, "DD-PBE0": -1.69, "HISS": -1.76, "HSE06, relaxed": -1.09}}}, "search": "36 relaxations at neighbouring places, 15 NEBs and 17 saddles, some of which may be the same", "hops": [{"hop": "the O–O bond passes to another pair of O", "saddles_on_the_way": 1, "film's_change": {"furthest_move": "O by 1.15 Å", "move_over_0.5_Å": "2 O and 1 Ga", "bonds_broken": "1 In–O and 1 Ga–O", "bonds_made": "2 In–O and 3 Ga–O"}, "saddle": {"its_unstable_mode_moves_most": "O", "bonds": ["O–O at 1.927 Å", "O–O at 1.946 Å"], "its_anions": [{"atom": "O", "its_metals_(and_how_many_O_each_has)": "In at 2.07 Å (6 O), In at 2.09 Å (6 O), In at 2.27 Å (7 O)", "Bader_charge_e": -1.0}, {"atom": "O", "its_metals_(and_how_many_O_each_has)": "Ga at 1.95 Å (6 O), In at 2.08 Å (6 O), In at 2.09 Å (6 O)", "Bader_charge_e": -1.07}, {"atom": "O", "its_metals_(and_how_many_O_each_has)": "In at 2.25 Å (7 O), Ga at 2.27 Å (6 O), In at 2.34 Å (6 O)", "Bader_charge_e": -0.71}], "moving_O's_metals": "In at 2.25 Å (7 O), Ga at 2.27 Å (6 O), In at 2.34 Å (6 O)", "atoms_within_3.5_Å_of_the_moving_O_xyz": "O 0.00 0.00 0.00; O -0.95 -1.56 -0.61; O 1.21 1.24 0.88; In 0.31 -0.51 -2.17; Ga 2.26 -0.15 0.03; In -2.23 -0.43 0.56; O 1.42 -1.37 1.67; O 1.87 -1.65 -1.06; In 0.64 0.38 2.69; O -1.43 0.65 -2.32; In 0.49 -2.76 0.31; O -1.46 0.31 2.43; O 2.20 1.08 -1.47; O -2.53 1.69 0.54; In -1.66 2.33 -1.21; In 1.88 2.91 -0.19", "imaginary_wavenumber_cm⁻¹": 266}, "end": {"it_is": "a peroxide ion", "bonds": ["O–O at 1.568 Å"], "its_anions": [{"atom": "O", "its_metals_(and_how_many_O_each_has)": "In at 2.11 Å (6 O), In at 2.13 Å (6 O), In at 2.49 Å (7 O)", "Bader_charge_e": -0.77}, {"atom": "O", "its_metals_(and_how_many_O_each_has)": "In at 2.21 Å (7 O), In at 2.22 Å (6 O)", "Bader_charge_e": -0.72}]}, "end_over_the_start_eV": {"r²SCAN": 1.17, "HSE06": 1.33, "DD-PBE0": 1.35, "HISS": 1.57, "HSE06, relaxed": 1.33}, "barrier_eV": {"r²SCAN": 1.44, "HSE06": 1.94, "DD-PBE0": 1.98, "HISS": 2.46, "HSE06, relaxed": 1.94}, "barrier's_range_across_methods": {"eV": 1.02, "percent_of_their_mean": 52}, "zero-point_change_eV": -0.09, "rates": {"100 °C": {"prefactor_THz": 150.0, "log10_of_the_rate_per_second": {"r²SCAN": -5.3, "HSE06": -12.0, "DD-PBE0": -12.6, "HISS": -19.1, "HSE06, relaxed": -12.0}, "range_in_decades": 13.7}, "250 °C": {"prefactor_THz": 96.0, "log10_of_the_rate_per_second": {"r²SCAN": 0.1, "HSE06": -4.7, "DD-PBE0": -5.1, "HISS": -9.7, "HSE06, relaxed": -4.7}, "range_in_decades": 9.8}, "400 °C": {"prefactor_THz": 80.0, "log10_of_the_rate_per_second": {"r²SCAN": 3.1, "HSE06": -0.6, "DD-PBE0": -0.9, "HISS": -4.5, "HSE06, relaxed": -0.6}, "range_in_decades": 7.6}}}], "barriers_of_the_other_hops_that_were_found,_in_r²SCAN_at_the_lower_cutoff_eV": [1.67, 1.75, 2.08, 2.34, 2.54], "notes": ["In r²SCAN, HSE06, DD-PBE0, HISS and relaxed HSE06, another charge's lowest form lies under the top of every hop that was found, so it may sooner change its charge in a film that has free electrons. Doing so in place may take more."]}], "note_on_the_runs": "A run of rough relaxations has up to four, with the time of all and the steps of the longest.", "run_times": ["rough r²SCAN relaxations of a search, in our DFT code, 15 runs (181 atoms): 348 to 1,178 s each on 4 vCPUs (AMD EPYC, AMD EPYC 9755, Intel Xeon).", "rough r²SCAN bands, with their saddles and descents, in our DFT code, 33 runs (181 atoms): 279 to 4,851 s each on 4 vCPUs (AMD EPYC, AMD EPYC 9755, Intel Xeon).", "r²SCAN saddle search and single point, in our DFT code, 3 runs (181 atoms): 388 to 469 s each on 8 vCPUs (AMD EPYC, Intel Xeon).", "single points in HSE06, DD-PBE0, HISS, with the search for lower states, in our DFT code, 4 runs (181 atoms): 39 to 42 s each on one H100.", "HSE06 saddle search and single point, in our DFT code, 2 runs (181 atoms): 32 to 41 s each on one H100.", "r²SCAN relaxation and single point, in our DFT code, 3 runs (181 atoms): 220 to 229 s each on 8 vCPUs (AMD EPYC).", "HSE06 relaxation and single point, in our DFT code, 3 runs (181 atoms): 22 to 24 s each on one H100.", "the whole cell's rough r²SCAN force constants, by finite differences, in our DFT code, 6 runs (181 atoms): 204 to 294 s each on one H100.", "single points in HSE06, DD-PBE0, HISS, with the search for lower states, in our DFT code, 2 runs (181 atoms): 872 to 2,585 s each on 16 vCPUs (AMD EPYC, Intel Xeon).", "HSE06 saddle search and single point, in our DFT code (181 atoms): 1,547 s on 16 vCPUs (Intel Xeon 6975P-C).", "single points in r²SCAN, HSE06, DD-PBE0, HISS, with the search for lower states, in our DFT code, 2 runs (181 atoms): 40 to 58 s each on one H100."]}